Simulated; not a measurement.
{"formula": "RaV12S16", "space_group": "Cm", "property": "Bader charges", "method": {"name": "r²SCAN, with Bader's analysis of the density", "program": "our DFT code", "known_error": "In our tests on over 100 crystals, our DFT code's and VASP's mean charges of an element differed by 0.01 e in the median, and by about 0.3 e at most, in perchlorates, where our DFT code's match a calculation with all the electrons."}, "notes": ["Sites are numbered by element in the order of the structure's list, and are given only where an element's atoms differ by 0.05 e or more.", "A Bader charge is not an oxidation state: in a salt it's usually smaller, and in an alloy it also counts how the atoms share the space.", "Our own script averages the atoms' charges, and gives any maximum of the density on a bond between two like atoms of a non-metal or metalloid to those atoms.", "The values leave out spin–orbit coupling.", "The remaining notes are on the crystal's structure and ground state.", "Nearly all the compounds of Ra from which the hull is built are copies of like elements' compounds, so a missing competing phase is likelier than usual.", "A non-collinear magnetic order, of which none was calculated, may be lower.", "r²SCAN can choose the wrong magnetic order, or give one to a crystal that really has none."], "caution": "The crystal's structure or ground state is in some doubt; see the notes after the results.", "values": {"mean_charges_e": {"Ra": 1.64, "V": 1.41, "S": -1.16}, "charges_of_unlike_sites_e": {"S1": -1.18, "S2": -1.18, "S3": -1.1, "S4": -1.22, "S5": -1.11, "S6": -1.1, "S7": -1.17, "S8": -1.22, "S9": -1.21, "S10": -1.15, "S11": -1.15, "S12": -1.15}, "mean_basin_volumes_Å3": {"Ra": 32.3, "V": 9.8, "S": 23.0}}, "structure": {"cell": {"a": 18.804, "b": 6.922, "c": 9.377, "beta": 120.22}, "sites": [["Ra", "2a", -0.0019, 0, -0.0005], ["V", "2a", 0.0671, 0, 0.4867], ["V", "2a", 0.1787, 0, 0.8725], ["V", "2a", 0.2608, 0, 0.6463], ["V", "2a", 0.5659, 0, 0.4846], ["V", "2a", 0.6743, 0, 0.8699], ["V", "2a", 0.7565, 0, 0.6372], ["V", "4b", 0.2433, 0.2546, 0.3566], ["V", "4b", 0.3203, 0.2468, 0.1307], ["V", "4b", 0.4376, 0.2495, 0.51], ["S", "2a", 0.0246, 0, 0.6874], ["S", "2a", 0.1575, 0, 0.3606], ["S", "2a", 0.3215, 0, 0.9534], ["S", "2a", 0.3337, 0, 0.3356], ["S", "2a", 0.5232, 0, 0.6879], ["S", "2a", 0.6532, 0, 0.3517], ["S", "2a", 0.8171, 0, 0.951], ["S", "2a", 0.8343, 0, 0.3337], ["S", "4b", 0.168, 0.2503, 0.6674], ["S", "4b", 0.1751, 0.2494, 0.0468], ["S", "4b", 0.3485, 0.2517, 0.6468], ["S", "4b", 0.4774, 0.2502, 0.3031]], "relaxed_in": "r²SCAN", "starting_structure": "a guess, made by putting other elements into another crystal's structure, with its cell estimated from like compounds, by learned potentials and a fit to DFT's volumes"}, "ground_state": {"method": "r²SCAN", "program": "our DFT code", "energy_above_hull_meV_per_atom": 0, "magnetic_order": "antiferromagnetic"}, "notes_on_the_results": {"notes": ["The remaining notes are on the crystal's structure and ground state.", "In its magnetic order, a distortion shifts atoms by up to 0.05 Å, which is averaged out in the structure that is given.", "Without a U, the gap in r²SCAN of a compound with moments on an open d shell can be several times too narrow."]}, "run_times": {"this_property": ["Our DFT code, r²SCAN single point with Bader charges (58 atoms, 40 k-points, spin-polarised): 8.6 min on 16 vCPUs (AMD EPYC)."]}}